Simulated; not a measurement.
{"formula": "La6SiSb2Se3", "space_group": "C2/m", "property": "orbital make-up of the electronic states", "method": {"name": "r²SCAN+rVV10, with Löwdin's projections of the states", "program": "our DFT code", "known_error": "In our tests on 61 crystals, our DFT code and VASP agreed within 0.05 eV on a centre and 1 point on a share nine times in ten, but another choice of orbitals often changes a share by 10 to 60% of itself, and typically moves a centre by 0.1 eV, or by 0.3 for an early metal's d and 0.7 for a metal's p."}, "notes": ["Our DFT code projects the states on free atoms' orbitals, made orthogonal by Löwdin's method, and our own script averages over energy, so counts and shares are approximate.", "A shell's centre is the mean energy of the middle 80% of its filled states, over all its element's atoms, and its marks are the means around their 10% and 90% points. Its count includes its share of the bonds, so a formally empty shell has one too.", "Energies are from the Fermi level, and states are counted down to −12 eV, or −17 for La 5d, Si 3p, Sb 5s, Sb 5p and Se 4p. A shell may have gaps between its marks, so its centre is a mean and needn't be a level. Weight in a distant band can pull a mark far out, and the centre too.", "Densities of states are of both spins, and are converged to about 5%, except beside narrow peaks and in dips. Those at the Fermi level are averaged over about 0.1 eV, so beside a steep edge they take in its tail.", "The rest of the states lies in shells that aren't named, such as most elements' outer s, or in no orbital, as between the atoms. Most metals' empty p shells aren't projected on, so their neighbours' counts and shares take in part of that weight.", "The d shell of La is wide enough to take in part of the neighbours' states, so its weight in the filled states and at the Fermi level can be too high.", "The f shell of La is empty in the free atom, so its count is mixed in from other states, and its weight in the filled states and at the Fermi level depends much on the projection.", "These states are calculated without spin–orbit coupling, which would split Sb 5p and Se 4p."], "structure": {"cell": {"a": 19.28, "b": 4.443, "c": 8.858, "beta": 102.55}, "sites": [["La", "4i", 0.1616, 0, 0.0744], ["La", "4i", 0.1634, 0, 0.5886], ["La", "4i", 0.5021, 0, 0.7623], ["Si", "2a", 0, 0, 0], ["Sb", "4i", 0.3328, 0, 0.6655], ["Se", "2c", 0, 0, 0.5], ["Se", "4i", 0.3316, 0, 0.1661]], "relaxed_in": "r²SCAN+rVV10", "starting_structure": "a guess, made by putting other elements into a known structure and scaling its cell"}, "values": {"filled_shells": {"La 5d": {"electrons_per_atom": 2.0, "centre_eV": null, "lower_mark_eV": null, "upper_mark_eV": -0.6}, "La 4f": {"electrons_per_atom": 0.2, "centre_eV": -2.04, "lower_mark_eV": -4.4, "upper_mark_eV": -0.3}, "Si 3p": {"electrons_per_atom": 3.0, "centre_eV": -1.3, "lower_mark_eV": -2.0, "upper_mark_eV": -1.0}, "Sb 5s": {"electrons_per_atom": 1.5, "centre_eV": -9.12, "lower_mark_eV": -9.3, "upper_mark_eV": -8.8}, "Sb 5p": {"electrons_per_atom": 3.7, "centre_eV": -2.26, "lower_mark_eV": -3.1, "upper_mark_eV": -1.7}, "Se 4p": {"electrons_per_atom": 4.5, "centre_eV": -4.08, "lower_mark_eV": -4.6, "upper_mark_eV": -3.2}}, "states_at_the_fermi_level_per_eV_per_atom": 0.35, "mean_states_per_eV_per_atom_in_ranges_from_the_fermi_level": {"−1.5 to 0 eV": 0.42, "−0.3 to 0 eV": 0.3, "0 to 0.3 eV": 0.39, "0 to 1.5 eV": 0.77}, "shares_at_the_fermi_level_percent": {"La 5d": 74, "La 4f": 11, "Sb 5p": 4, "Se 4p": 4, "Si 3p": 3, "the rest": 4}, "states_at_the_fermi_level_per_eV_per_atom_of_its_element": {"La 5d": 0.52, "La 4f": 0.079, "Si 3p": 0.11, "Sb 5s": 0.001, "Sb 5p": 0.085, "Se 4p": 0.049}}, "ground_state": {"method": "r²SCAN+rVV10", "program": "our DFT code", "energy_above_hull_meV_per_atom": 27, "magnetic_order": "none"}, "notes_on_the_results": {"notes": ["Part of La 5d lies far down, among the s bands, which pull its lower mark down to −7.6 eV, and can pull its centre too, which comes out at −2.75 eV, so neither is given as a value.", "Within 1.5 eV of the Fermi level the density of states, per eV and atom and averaged over about 0.1 eV, is highest (1.83) at the upper end of that range. Within 1.5 eV of the Fermi level it is lowest (0.093) at −0.75 eV."]}, "run_times": {"this_property": ["Our DFT code, r²SCAN+rVV10 single point with density of states (12 atoms, 256 k-points, 1,800-point k-mesh for the density of states): 79 s on 16 vCPUs (AMD EPYC)."]}}